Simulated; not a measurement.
{"formula": "VSe4", "space_group": "C2/c", "property": "effective masses", "method": {"name": "r²SCAN+rVV10 without spin–orbit coupling or phonons, as the bare bands' conductivity masses, averaged over each edge's carriers at 300 K", "program": "The DFT code and BoltzTraP2 26.3.1", "known_error": "We have no test on magnets, whose masses depend strongly on the functional."}, "notes": ["A carrier's mass is the harmonic mean over directions.", "The distance to the next band is the least at one k-point, among the states within 0.1 eV of the edge.", "The moments are held in their order, which a real crystal may have lost at 300 K. Another order, even of nearly the same energy, can halve or double a heavy mass.", "The remaining notes are on the crystal's structure and ground state.", "Without a U, the gap in r²SCAN+rVV10 of a compound with moments on an open d shell can be several times too narrow.", "r²SCAN+rVV10 can choose the wrong magnetic order, or give one to a crystal that really has none."], "caution": "Some of these results are doubtful; see the notes after them.", "structure": {"cell": {"a": 13.448, "b": 10.898, "c": 7.103, "beta": 109.99}, "sites": [["V", "8f", 0.1254, 0.2486, 0.3754], ["Se", "8f", 0.0182, 0.3542, 0.0296], ["Se", "8f", 0.0331, 0.1429, 0.0436], ["Se", "8f", 0.2202, 0.2096, 0.7511], ["Se", "8f", 0.2477, 0.0648, 0.5379]], "relaxed_in": "r²SCAN+rVV10", "starting_structure": "a guess, made by putting other elements into another crystal's structure, and relaxing or resizing it with learned potentials"}, "values": {"electron_mass_mₑ": 0.49, "electron_masses_by_direction_mₑ": {"along b": 0.2, "at 12° from [101]": 1.5, "at 23° from c": 2.9}, "electron_density_of_states_mass_mₑ": 0.87, "effective_density_of_conduction_states_at_300_K_per_cm3": 2.1e+19, "distance_to_the_next_conduction_band_of_its_spin_eV": 0.07, "hole_mass_mₑ": 2.9, "hole_masses_by_direction_mₑ": {"at 9° from c": 1.8, "at 9° from the normal to the bc plane": 2.4, "along b": 13}, "hole_density_of_states_mass_mₑ": 3.1, "effective_density_of_valence_states_at_300_K_per_cm3": 1.4e+20, "distance_to_the_next_valence_band_of_its_spin_eV": 0.0}, "ground_state": {"method": "r²SCAN+rVV10", "program": "dft", "energy_above_hull_meV_per_atom": 5, "magnetic_order": "antiferromagnetic"}, "notes_on_the_results": {"notes": ["HSE06 puts a band edge in another valley, so the masses may differ from these.", "The gap of these bands, 0.76 eV, is well under HSE06's, 1.49, but HSE06 can overstate the gaps of such compounds, so either may be the nearer.", "The magnetic cell is twice as large as the crystal's primitive cell. That folds the bands, so the next band can be the same one, brought from another wavevector.", "A check of the slopes at some points suggests that the interpolation makes the holes about 11% too heavy."]}, "run_times": {"this_property": ["r²SCAN+rVV10 single point with band energies, 8 runs (40 atoms, 54 k-points, spin-polarised): from 80 s (bands at 22 k-points) to 8.3 min (bands at 255 k-points) on 16 vCPUs (AMD EPYC), summing to 45 min.", "BoltzTraP2, band interpolation and Boltzmann transport (40 atoms, 20 bands, 653 irreducible k-points): 16 s on 4 vCPUs (AMD EPYC).", "Together these used 12 vCPU-hours."]}}